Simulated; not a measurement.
{"series": "Thermal ALD on Ir(211) from IrF6", "what_changes": "the co-reactant", "about": "These values are gathered from the members' own records, and the series may have further members that aren't given here. A pair of members is compared in the methods that have both. The methods disagree on it if two put it in opposite orders, each by more than any stated margin, and it's otherwise too close to tell if one is within that margin. Signs are counted likewise. A percentage is null where the mean size is within the margin. Agreement between methods doesn't show that they're right.", "quantities": [{"quantity": "the lowest temperature at which the film grows, limited or not, in K", "methods_and_checks": ["Our own mean-field simulations of thermal ALD on one face of the film, every 25 °C from 50 to 650 °C, with rate constants from plane-wave DFT: rev-vdW-DF2's structures and vibrations, and each functional's single points. Doses are 10 Pa of the precursor for 2 s and 100 Pa of each co-reactant for 10 s. optB88-vdW is close kin to rev-vdW-DF2, and RPBE has no dispersion, which can give a molecule a false barrier to landing. The model has only the film's own surface and buries free carbon only where a quantity says so, so it can miss the decomposition that ends a real window. It assumes that by-products never return, so that an uphill cycle can run, that a dose of Si or B limits itself, and that just one layer of a compound film can react in a cycle, and mixes freely. It also assumes that H and a co-reactant's own species don't crowd the precursor's, though in DFT's layers they do. Many windows rest on that, so a note gives rev-vdW-DF2's value with shared crowding where it differs. Each cycle has its own list of steps, whose choice can change a carbon-bearing precursor's growth hundreds of times, and decide whether there is any. A full layer can jam, since a step's products need their whole size in it, which can give a false lack of growth. Growth can be very sensitive to those sizes: making one residue 7% smaller cut one cycle's a hundredfold, and giving fragments that differ only in H their own sizes, in place of one, moved some onsets by over 200 K, in several functionals alike. Growth counts as the film's where it's near its composition, the precursor doesn't go on depositing with its residues, and no one foreign solid stays favoured, with over one atom a nm² of its foreign elements on the face, through all the doses (in unlimited growth, the precursor's) of the last cycle, or of most of the last ones where they swing. One usually is after some dose, so a real film may be impure. Growth doesn't count as self-limited where a longer dose of the precursor, or of a co-reactant with Al or Zn, was found to raise the deposit steeply, to several layers. All four functionals put every checked deposition from a halide, a carbonyl or RuO4 too far uphill, by about half of its enthalpy's mean size, so a lack of growth, or etching, may be false even where they agree. This model missed our pass mark against published processes (70% of each outcome right, and temperatures within 50 K, better than guessing their median and 75% in order). So did an earlier version, whose cases guided its changes. It ran at its own doses, on flat faces, and is fitted to no case, but wasn't built blind to any. Growth counted, self-limited or not, at any temperature that the paper tried, unless one foreign solid stayed favoured. The figures are rev-vdW-DF2's. Its new cases are too few for a pass. Of 6 processes that grew the metal, it grew it in 3, but all of those are just old cases with one more dose. In 6 that grew an oxide or a nitride, it grew no metal, but nothing else either. For 7 precursors, its temperatures of decomposition were a mean 219 K from the published ones (42% of the absolute temperature; +162 K with its sign), or 120 K (23%; +40 K) if their carbon can become graphite, against 85 K for guessing their median. Many of the published ones are only upper bounds, and one is disputed. On the old cases, which are no test of the changes, it grew the metal in 19 of the 24 that did (RPBE in 4, and rev-vdW-DF2 in 2 if every adsorbate crowds every other), and wrongly in 3 of the 11 that didn't. It was off by 78 K (16%; +58 K) in 18 lowest reported temperatures of growth, against 47 K for guessing, and by 267 K (50%; +255 K) in 8 of decomposition, or 126 K (24%; +37 K) with graphite, against 86 K. Temperatures outside 50 to 650 °C count as those ends, and without graphite 9 of the 15 precursors didn't decompose below 650 °C. Most of the processes that grew the metal burn the ligands of Ru, Rh or Ir, and none confirms the model's growth from a chloride, or of a silicide or an aluminide. The model also missed our pass mark on published processes for Co, Cu, Ni, Pt, W and four nitrides, with no silicide or aluminide among them. They were listed beforehand, but the model was then changed after runs on closely related cycles, and a few weren't calculated. In rev-vdW-DF2 it grew the metal in 13 of 15 that did (7 if every adsorbate crowds every other, and 4 in RPBE), though two of those were only a Cu precursor's own decomposition. The count stayed at 13 until more of nitrogen's steps were added, which made it 14, but that came after these results had been seen, so the gain is no test. It grew the metal in just 2 of 12 more that had been set aside as poorer tests. It grew a conducting nitride in 2 of 10 that did, and only from 450 °C. Of 28 that gave an oxide, another nitride or nothing, it wrongly grew the conductor in 11 (4 with that crowding), and nothing in 14. With O₂ or O₃ as the only co-reactant, all 12 processes of Co, Cu, Ni and W really gave oxides, but it gave the metal in 7. It was off by a mean 122 K (23% of the absolute temperature; +89 K with its sign) in 11 lowest reported temperatures of growth, most of all on the nitrides, against 79 K for guessing their median. In 11 temperatures of decomposition, many only bounds and none on Cu or Ni, it was off by 264 K (51%; +264 K), or 135 K (26%; +84 K) with graphite, against 66 K. Those figures count as 650 °C the 2 that didn't grow below that, and the 7 that didn't decompose (1 with graphite)."], "members": [{"member": "B2H6", "note": "None up to 923 K in RPBE. Perhaps lower in rev-vdW-DF2, r²SCAN+rVV10 and optB88-vdW. With shared crowding, 448 K. At 125 °C rev-vdW-DF2 favours solid B after B2H6, by 0.95 eV an atom. The model keeps such atoms on top, for another dose to remove, so a real film may be less pure, or that solid. In the model all sites are alike, and each fragment and top has the best place that was found, so on this face every site can act as the step's edge, and the terraces have no paths of their own. IrF4 leaves as fast as its vapour pressure in the model allows at 50 to 75 °C in r²SCAN+rVV10; 50 °C in optB88-vdW. That rate is an upper bound, and the pressure can be several powers of ten off, so any etching, onset or end of growth there is unsure. Near or below the simulated amounts of B*, DFT's layers rebuild the face or react, so their saturation is unsure, and a real face may go on reacting.", "rev-vdW-DF2": 323.0, "r²SCAN+rVV10": 323.0, "optB88-vdW": 323.0}, {"member": "CH3OH", "note": "None up to 923 K in r²SCAN+rVV10, optB88-vdW and RPBE. With shared crowding, none. The cycles already deposit from 373 K in rev-vdW-DF2 (solid C) and 323 K in optB88-vdW (solid C), and only the favouring of that solid keeps this from counting. How much of it would form wasn't calculated. At 150 °C rev-vdW-DF2 favours solid C after CH3OH, by 0.43 eV an atom. The model keeps such atoms on top, for another dose to remove, so a real film may be less pure, or that solid. In the model all sites are alike, and each fragment and top has the best place that was found, so on this face every site can act as the step's edge, and the terraces have no paths of their own. IrF4 leaves as fast as its vapour pressure in the model allows at 50 °C in r²SCAN+rVV10; 50 °C in optB88-vdW. That rate is an upper bound, and the pressure can be several powers of ten off, so any etching, onset or end of growth there is unsure. Whether the film grows up to 400 °C in rev-vdW-DF2 is reversed if a metal atom can join or leave the film with one halogen, as at a kink.", "rev-vdW-DF2": 398.0}, {"member": "H2", "note": "None up to 923 K in RPBE. Perhaps lower in rev-vdW-DF2, r²SCAN+rVV10 and optB88-vdW. In the model all sites are alike, and each fragment and top has the best place that was found, so on this face every site can act as the step's edge, and the terraces have no paths of their own. IrF4 leaves as fast as its vapour pressure in the model allows at 50 to 75 °C in r²SCAN+rVV10; 50 °C in optB88-vdW. That rate is an upper bound, and the pressure can be several powers of ten off, so any etching, onset or end of growth there is unsure. ", "rev-vdW-DF2": 323.0, "r²SCAN+rVV10": 323.0, "optB88-vdW": 323.0}, {"member": "H2O", "note": "None up to 923 K in rev-vdW-DF2, r²SCAN+rVV10, optB88-vdW and RPBE. In the model all sites are alike, and each fragment and top has the best place that was found, so on this face every site can act as the step's edge, and the terraces have no paths of their own. Near or below the simulated amounts of O*, DFT's layers rebuild the face or react, so their saturation is unsure, and a real face may go on reacting."}, {"member": "HCOOH", "note": "None up to 923 K in RPBE. Perhaps lower in r²SCAN+rVV10 and optB88-vdW. With shared crowding, 323 K. In the model all sites are alike, and each fragment and top has the best place that was found, so on this face every site can act as the step's edge, and the terraces have no paths of their own. IrF4 leaves as fast as its vapour pressure in the model allows at 50 to 75 °C in r²SCAN+rVV10; 50 °C in optB88-vdW. That rate is an upper bound, and the pressure can be several powers of ten off, so any etching, onset or end of growth there is unsure. ", "rev-vdW-DF2": 398.0, "r²SCAN+rVV10": 323.0, "optB88-vdW": 323.0}, {"member": "N2H4", "note": "None up to 923 K in RPBE. Perhaps lower in rev-vdW-DF2, r²SCAN+rVV10 and optB88-vdW. With shared crowding, none. In the model all sites are alike, and each fragment and top has the best place that was found, so on this face every site can act as the step's edge, and the terraces have no paths of their own. IrF4 leaves as fast as its vapour pressure in the model allows at 50 to 75 °C in r²SCAN+rVV10; 50 °C in optB88-vdW. That rate is an upper bound, and the pressure can be several powers of ten off, so any etching, onset or end of growth there is unsure. ", "rev-vdW-DF2": 323.0, "r²SCAN+rVV10": 323.0, "optB88-vdW": 323.0}, {"member": "NH3", "note": "None up to 923 K in optB88-vdW and RPBE. With shared crowding, none. In the model all sites are alike, and each fragment and top has the best place that was found, so on this face every site can act as the step's edge, and the terraces have no paths of their own.", "rev-vdW-DF2": 448.0, "r²SCAN+rVV10": 573.0}, {"member": "Si2H6", "note": "None up to 923 K in RPBE. Perhaps lower in rev-vdW-DF2, r²SCAN+rVV10 and optB88-vdW. With shared crowding, none. At 125 °C rev-vdW-DF2 favours solid Ir3Si4 after Si2H6, by 1.07 eV an atom. The model keeps such atoms on top, for another dose to remove, so a real film may be less pure, or that solid. In the model all sites are alike, and each fragment and top has the best place that was found, so on this face every site can act as the step's edge, and the terraces have no paths of their own. IrF4 leaves as fast as its vapour pressure in the model allows at 50 to 75 °C in r²SCAN+rVV10; 50 °C in optB88-vdW. That rate is an upper bound, and the pressure can be several powers of ten off, so any etching, onset or end of growth there is unsure.", "rev-vdW-DF2": 323.0, "r²SCAN+rVV10": 323.0, "optB88-vdW": 323.0}, {"member": "SiH4", "note": "None up to 923 K in RPBE. Perhaps lower in rev-vdW-DF2, r²SCAN+rVV10 and optB88-vdW. With shared crowding, none. At 125 °C rev-vdW-DF2 favours solid Ir4Si5 after SiH4, by 1.00 eV an atom. The model keeps such atoms on top, for another dose to remove, so a real film may be less pure, or that solid. In the model all sites are alike, and each fragment and top has the best place that was found, so on this face every site can act as the step's edge, and the terraces have no paths of their own. IrF4 leaves as fast as its vapour pressure in the model allows at 50 to 75 °C in r²SCAN+rVV10; 50 °C in optB88-vdW. That rate is an upper bound, and the pressure can be several powers of ten off, so any etching, onset or end of growth there is unsure.", "rev-vdW-DF2": 323.0, "r²SCAN+rVV10": 323.0, "optB88-vdW": 323.0}], "agreement": {"margin": 25.0, "all methods": {"on_each_member's_sign": {"agree": 7, "disagree": 0}, "on_each_pair's_order": {"agree": 6, "disagree": 0, "too_close_to_tell": 15}}, "r²SCAN+rVV10 against rev-vdW-DF2": {"on_each_member's_sign": {"agree": 7, "disagree": 0}, "on_each_pair's_order": {"agree": 6, "disagree": 0, "too_close_to_tell": 15}, "mean_difference": 7.14, "mean_absolute_difference_as_percent_of_the_mean_size": 8.1, "mean_absolute_difference_in_changes_between_members_as_percent_of_their_mean_size": 114.3}, "optB88-vdW against rev-vdW-DF2": {"on_each_member's_sign": {"agree": 6, "disagree": 0}, "on_each_pair's_order": {"agree": 0, "disagree": 0, "too_close_to_tell": 15}, "mean_difference": -12.5, "mean_absolute_difference_as_percent_of_the_mean_size": 3.7, "mean_absolute_difference_in_changes_between_members_as_percent_of_their_mean_size": null}}}, {"quantity": "the width of the film's window of self-limited growth up to 400 °C, in K (25 for each temperature in it)", "methods_and_checks": ["Our own mean-field simulations of thermal ALD on one face of the film, every 25 °C from 50 to 650 °C, with rate constants from plane-wave DFT: rev-vdW-DF2's structures and vibrations, and each functional's single points. Doses are 10 Pa of the precursor for 2 s and 100 Pa of each co-reactant for 10 s. optB88-vdW is close kin to rev-vdW-DF2, and RPBE has no dispersion, which can give a molecule a false barrier to landing. The model has only the film's own surface and buries free carbon only where a quantity says so, so it can miss the decomposition that ends a real window. It assumes that by-products never return, so that an uphill cycle can run, that a dose of Si or B limits itself, and that just one layer of a compound film can react in a cycle, and mixes freely. It also assumes that H and a co-reactant's own species don't crowd the precursor's, though in DFT's layers they do. Many windows rest on that, so a note gives rev-vdW-DF2's value with shared crowding where it differs. Each cycle has its own list of steps, whose choice can change a carbon-bearing precursor's growth hundreds of times, and decide whether there is any. A full layer can jam, since a step's products need their whole size in it, which can give a false lack of growth. Growth can be very sensitive to those sizes: making one residue 7% smaller cut one cycle's a hundredfold, and giving fragments that differ only in H their own sizes, in place of one, moved some onsets by over 200 K, in several functionals alike. Growth counts as the film's where it's near its composition, the precursor doesn't go on depositing with its residues, and no one foreign solid stays favoured, with over one atom a nm² of its foreign elements on the face, through all the doses (in unlimited growth, the precursor's) of the last cycle, or of most of the last ones where they swing. One usually is after some dose, so a real film may be impure. Growth doesn't count as self-limited where a longer dose of the precursor, or of a co-reactant with Al or Zn, was found to raise the deposit steeply, to several layers. All four functionals put every checked deposition from a halide, a carbonyl or RuO4 too far uphill, by about half of its enthalpy's mean size, so a lack of growth, or etching, may be false even where they agree. This model missed our pass mark against published processes (70% of each outcome right, and temperatures within 50 K, better than guessing their median and 75% in order). So did an earlier version, whose cases guided its changes. It ran at its own doses, on flat faces, and is fitted to no case, but wasn't built blind to any. Growth counted, self-limited or not, at any temperature that the paper tried, unless one foreign solid stayed favoured. The figures are rev-vdW-DF2's. Its new cases are too few for a pass. Of 6 processes that grew the metal, it grew it in 3, but all of those are just old cases with one more dose. In 6 that grew an oxide or a nitride, it grew no metal, but nothing else either. For 7 precursors, its temperatures of decomposition were a mean 219 K from the published ones (42% of the absolute temperature; +162 K with its sign), or 120 K (23%; +40 K) if their carbon can become graphite, against 85 K for guessing their median. Many of the published ones are only upper bounds, and one is disputed. On the old cases, which are no test of the changes, it grew the metal in 19 of the 24 that did (RPBE in 4, and rev-vdW-DF2 in 2 if every adsorbate crowds every other), and wrongly in 3 of the 11 that didn't. It was off by 78 K (16%; +58 K) in 18 lowest reported temperatures of growth, against 47 K for guessing, and by 267 K (50%; +255 K) in 8 of decomposition, or 126 K (24%; +37 K) with graphite, against 86 K. Temperatures outside 50 to 650 °C count as those ends, and without graphite 9 of the 15 precursors didn't decompose below 650 °C. Most of the processes that grew the metal burn the ligands of Ru, Rh or Ir, and none confirms the model's growth from a chloride, or of a silicide or an aluminide. The model also missed our pass mark on published processes for Co, Cu, Ni, Pt, W and four nitrides, with no silicide or aluminide among them. They were listed beforehand, but the model was then changed after runs on closely related cycles, and a few weren't calculated. In rev-vdW-DF2 it grew the metal in 13 of 15 that did (7 if every adsorbate crowds every other, and 4 in RPBE), though two of those were only a Cu precursor's own decomposition. The count stayed at 13 until more of nitrogen's steps were added, which made it 14, but that came after these results had been seen, so the gain is no test. It grew the metal in just 2 of 12 more that had been set aside as poorer tests. It grew a conducting nitride in 2 of 10 that did, and only from 450 °C. Of 28 that gave an oxide, another nitride or nothing, it wrongly grew the conductor in 11 (4 with that crowding), and nothing in 14. With O₂ or O₃ as the only co-reactant, all 12 processes of Co, Cu, Ni and W really gave oxides, but it gave the metal in 7. It was off by a mean 122 K (23% of the absolute temperature; +89 K with its sign) in 11 lowest reported temperatures of growth, most of all on the nitrides, against 79 K for guessing their median. In 11 temperatures of decomposition, many only bounds and none on Cu or Ni, it was off by 264 K (51%; +264 K), or 135 K (26%; +84 K) with graphite, against 66 K. Those figures count as 650 °C the 2 that didn't grow below that, and the 7 that didn't decompose (1 with graphite)."], "members": [{"member": "B2H6", "note": "With shared crowding, 25 K. At 125 °C rev-vdW-DF2 favours solid B after B2H6, by 0.95 eV an atom. The model keeps such atoms on top, for another dose to remove, so a real film may be less pure, or that solid. In the model all sites are alike, and each fragment and top has the best place that was found, so on this face every site can act as the step's edge, and the terraces have no paths of their own. IrF4 leaves as fast as its vapour pressure in the model allows at 50 to 75 °C in r²SCAN+rVV10; 50 °C in optB88-vdW. That rate is an upper bound, and the pressure can be several powers of ten off, so any etching, onset or end of growth there is unsure. Near or below the simulated amounts of B*, DFT's layers rebuild the face or react, so their saturation is unsure, and a real face may go on reacting.", "rev-vdW-DF2": 150.0, "r²SCAN+rVV10": 350.0, "optB88-vdW": 175.0, "RPBE": 0.0}, {"member": "CH3OH", "note": "With shared crowding, 0 K. At 150 °C rev-vdW-DF2 favours solid C after CH3OH, by 0.43 eV an atom. The model keeps such atoms on top, for another dose to remove, so a real film may be less pure, or that solid. In the model all sites are alike, and each fragment and top has the best place that was found, so on this face every site can act as the step's edge, and the terraces have no paths of their own. IrF4 leaves as fast as its vapour pressure in the model allows at 50 °C in r²SCAN+rVV10; 50 °C in optB88-vdW. That rate is an upper bound, and the pressure can be several powers of ten off, so any etching, onset or end of growth there is unsure. Whether the film grows up to 400 °C in rev-vdW-DF2 is reversed if a metal atom can join or leave the film with one halogen, as at a kink.", "rev-vdW-DF2": 50.0, "r²SCAN+rVV10": 0.0, "optB88-vdW": 0.0, "RPBE": 0.0}, {"member": "H2", "note": "With shared crowding, 100 K. In the model all sites are alike, and each fragment and top has the best place that was found, so on this face every site can act as the step's edge, and the terraces have no paths of their own. IrF4 leaves as fast as its vapour pressure in the model allows at 50 to 75 °C in r²SCAN+rVV10; 50 °C in optB88-vdW. That rate is an upper bound, and the pressure can be several powers of ten off, so any etching, onset or end of growth there is unsure. ", "rev-vdW-DF2": 150.0, "r²SCAN+rVV10": 75.0, "optB88-vdW": 50.0, "RPBE": 0.0}, {"member": "H2O", "note": "In the model all sites are alike, and each fragment and top has the best place that was found, so on this face every site can act as the step's edge, and the terraces have no paths of their own. Near or below the simulated amounts of O*, DFT's layers rebuild the face or react, so their saturation is unsure, and a real face may go on reacting.", "rev-vdW-DF2": 0.0, "r²SCAN+rVV10": 0.0, "optB88-vdW": 0.0, "RPBE": 0.0}, {"member": "HCOOH", "note": "With shared crowding, 100 K. In the model all sites are alike, and each fragment and top has the best place that was found, so on this face every site can act as the step's edge, and the terraces have no paths of their own. IrF4 leaves as fast as its vapour pressure in the model allows at 50 to 75 °C in r²SCAN+rVV10; 50 °C in optB88-vdW. That rate is an upper bound, and the pressure can be several powers of ten off, so any etching, onset or end of growth there is unsure. ", "rev-vdW-DF2": 50.0, "r²SCAN+rVV10": 75.0, "optB88-vdW": 50.0, "RPBE": 0.0}, {"member": "N2H4", "note": "With shared crowding, 0 K. In the model all sites are alike, and each fragment and top has the best place that was found, so on this face every site can act as the step's edge, and the terraces have no paths of their own. IrF4 leaves as fast as its vapour pressure in the model allows at 50 to 75 °C in r²SCAN+rVV10; 50 °C in optB88-vdW. That rate is an upper bound, and the pressure can be several powers of ten off, so any etching, onset or end of growth there is unsure. ", "rev-vdW-DF2": 100.0, "r²SCAN+rVV10": 75.0, "optB88-vdW": 50.0, "RPBE": 0.0}, {"member": "NH3", "note": "With shared crowding, 0 K. In the model all sites are alike, and each fragment and top has the best place that was found, so on this face every site can act as the step's edge, and the terraces have no paths of their own.", "rev-vdW-DF2": 25.0, "r²SCAN+rVV10": 25.0, "optB88-vdW": 0.0, "RPBE": 0.0}, {"member": "Si2H6", "note": "With shared crowding, 0 K. At 125 °C rev-vdW-DF2 favours solid Ir3Si4 after Si2H6, by 1.07 eV an atom. The model keeps such atoms on top, for another dose to remove, so a real film may be less pure, or that solid. In the model all sites are alike, and each fragment and top has the best place that was found, so on this face every site can act as the step's edge, and the terraces have no paths of their own. IrF4 leaves as fast as its vapour pressure in the model allows at 50 to 75 °C in r²SCAN+rVV10; 50 °C in optB88-vdW. That rate is an upper bound, and the pressure can be several powers of ten off, so any etching, onset or end of growth there is unsure.", "rev-vdW-DF2": 150.0, "r²SCAN+rVV10": 350.0, "optB88-vdW": 175.0, "RPBE": 0.0}, {"member": "SiH4", "note": "With shared crowding, 0 K. At 125 °C rev-vdW-DF2 favours solid Ir4Si5 after SiH4, by 1.00 eV an atom. The model keeps such atoms on top, for another dose to remove, so a real film may be less pure, or that solid. In the model all sites are alike, and each fragment and top has the best place that was found, so on this face every site can act as the step's edge, and the terraces have no paths of their own. IrF4 leaves as fast as its vapour pressure in the model allows at 50 to 75 °C in r²SCAN+rVV10; 50 °C in optB88-vdW. That rate is an upper bound, and the pressure can be several powers of ten off, so any etching, onset or end of growth there is unsure.", "rev-vdW-DF2": 150.0, "r²SCAN+rVV10": 350.0, "optB88-vdW": 175.0, "RPBE": 0.0}], "agreement": {"margin": 25.0, "all methods but RPBE": {"on_each_member's_sign": {"agree": 6, "disagree": 0, "too_close_to_tell": 3}, "on_each_pair's_order": {"agree": 22, "disagree": 0, "too_close_to_tell": 14}}, "all methods": {"on_each_member's_sign": {"agree": 0, "disagree": 0, "too_close_to_tell": 9}, "on_each_pair's_order": {"agree": 0, "disagree": 0, "too_close_to_tell": 36}}, "r²SCAN+rVV10 against rev-vdW-DF2": {"on_each_member's_sign": {"agree": 6, "disagree": 0, "too_close_to_tell": 3}, "on_each_pair's_order": {"agree": 22, "disagree": 0, "too_close_to_tell": 14}, "mean_difference": 52.8, "mean_absolute_difference_as_percent_of_the_mean_size": 93.9, "mean_absolute_difference_in_changes_between_members_as_percent_of_their_mean_size": 182.4}, "optB88-vdW against rev-vdW-DF2": {"on_each_member's_sign": {"agree": 6, "disagree": 0, "too_close_to_tell": 3}, "on_each_pair's_order": {"agree": 22, "disagree": 0, "too_close_to_tell": 14}, "mean_difference": -16.7, "mean_absolute_difference_as_percent_of_the_mean_size": 36.4, "mean_absolute_difference_in_changes_between_members_as_percent_of_their_mean_size": 70.6}, "RPBE against rev-vdW-DF2": {"on_each_member's_sign": {"agree": 0, "disagree": 0, "too_close_to_tell": 9}, "on_each_pair's_order": {"agree": 0, "disagree": 0, "too_close_to_tell": 36}, "mean_difference": -91.7, "mean_absolute_difference_as_percent_of_the_mean_size": 100.0, "mean_absolute_difference_in_changes_between_members_as_percent_of_their_mean_size": 100.0}}}]}